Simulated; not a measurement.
{"material": "Pm-3m BaZrO₃(110) on C2/m AlWO₄(20-1)", "family": "junctions of semiconductors and insulators", "design": {"substrate": "AlWO4", "film": "BaZrO3", "fit": 1}, "method": "One abrupt interface between two stoichiometric slabs in vacuum, at 0 K, with the film strained to the substrate. Indices are on the axes of each space group's standard setting. Each crystal was relaxed beforehand in r²SCAN+rVV10 in VASP. The learned potential PET-MAD ranked its faces and endings, and with D3 chose the arrangement, and but for magnetic metals and some other magnets set the film's thinning and inner displacements and each slab's far face, which DFT holds as they are. r²SCAN+rVV10 in our DFT code (PAW, 480 eV, dipole correction) relaxed up to 6 Å on each side of the interface, and the same atoms of each slab alone, for up to three pairs of endings. The values are those of the pair with the highest work of separation less the cost of its two cuts, which is the potential's less what the bare slabs gain in DFT. Band edges are those of the unstrained bulk crystals in HSE06, plus any spin–orbit shift from r²SCAN in VASP, lined up by the atoms' potentials in each slab's middle, and followed to the interface along any field there.", "check_against_measurements": {"summary": "The valence offsets were compared with published measurements on 103 pairs, whatever face was measured, and the conduction offsets on 40, many of them derived from measured gaps. They were 0.91 and 0.93 eV off (root mean square). Half of the valence offsets were within 0.38 eV, but 19 missed by over 1 eV, and the worst by 3.9 eV. Sorted afterwards, those with a face that is said to be made neutral by a partly filled plane, or with a warning of a field, did no better than predicting no change, and those with a gap of over 6 eV were about 1.2 eV off. The work and the dipole are unchecked. About a fifth of the library was added after this comparison: most of its magnets, ordered alloys and semimetals, every crystal of over 24 atoms, and those with Pr, Nd or a noble gas.", "properties": {"valence offset": {"bar": "missed, with a mean error in a change of 0.92 eV, against a bar of 0.35 and 1.76 for predicting no change", "least_change_taken_as_resolved": "0.95 eV"}, "conduction offset": {"bar": "missed, with a mean error in a change of 0.70 eV, against a bar of 0.35 and 1.42 for predicting no change", "least_change_taken_as_resolved": "0.95 eV"}}}, "warnings": ["Nothing tests how far the two crystals would react in time, or whether this interface could be grown. Other faces, endings or oxygen contents can give very different values."], "caution": "Some of these results are doubtful; see the notes after them.", "substrate": {"formula": "AlWO4", "space_group": "C2/m", "lattice_lengths_A": [9.084, 5.71, 4.547], "face": "(20-1)", "cells_in_the_ending": 1, "outer_planes_before_relaxing": "O₂, Al₂W₂O₄ at 1.5 Å, O₂ at 2.9 Å", "on_the_relaxed_bare_face": "each element's outermost atom lies at a depth of 0.0 Å for O, 1.4 Å for W and 1.5 Å for Al", "hse06_gap_eV": 2.33, "r2scan_rvv10_gap_without_spin_orbit_coupling_eV": 1.41, "spin_orbit_coupling_included": true, "bare_ionisation_energy_eV": 7.61, "bare_electron_affinity_eV": 5.28}, "film": {"formula": "BaZrO3", "space_group": "Pm-3m", "lattice_lengths_A": [4.195, 4.195, 4.195], "face": "(110)", "cells_in_the_ending": 1, "outer_planes_before_relaxing": "O, BaZrO at 1.5 Å, O₂ at 3.0 Å (the cut goes through a plane of O₂, and leaves it partly filled, with O)", "on_the_relaxed_bare_face": "each element's outermost atom lies at a depth of 0.0 Å for O, 1.0 Å for Ba and 1.1 Å for Zr", "note": "The lattice lengths are the unstrained crystal's, and the bare levels the strained film's.", "hse06_gap_eV": 4.68, "r2scan_rvv10_gap_without_spin_orbit_coupling_eV": 3.74, "spin_orbit_coupling_included": true, "bare_ionisation_energy_eV": 7.14, "bare_electron_affinity_eV": 2.47}, "fit": "3 cells of BaZrO₃(110) on 2 of AlWO₄(20-1), with [1-10] along [010], in 71.9 Å² and 273 atoms; the film is strained by +0.1% and −3.8% in the plane and +1.6% along its normal", "values": {"valence_offset_eV": -0.17, "conduction_offset_eV": 2.18, "work_of_separation_J_per_m2": 0.83, "shortest_distance_across_A": 1.81, "interface_dipole_eV": -0.63, "alignment": "straddling (type I), with the lower conduction edge in AlWO₄ and the higher valence edge in AlWO₄"}, "standard_errors": {}, "definitions": {"valence_offset_eV": "The film's valence edge less the substrate's.", "conduction_offset_eV": "The film's conduction edge less the substrate's.", "work_of_separation_J_per_m2": "The energy to part the interface into two relaxed slabs, with the film still strained.", "shortest_distance_across_A": "The shortest distance between an atom of the substrate and one of the film.", "interface_dipole_eV": "How far joining raises the film's levels against the substrate's, from where a common vacuum level puts them."}, "search": ["the learned potential PET-MAD, with D3's dispersion, relaxed 32 placings, and has a work of separation of 0.78 J/m² for this one", "AlWO₄ ends, before relaxing and in one cell of its face, in O₂, Al₂W₂O₄ at 1.5 Å, O₂ at 2.9 Å", "BaZrO₃ ends, before relaxing and in one cell of its face, in O, BaZrO at 1.5 Å, O₂ at 3.0 Å (the cut goes through a plane of O₂, and leaves it partly filled, with O)"], "other_endings": [], "bonding": "shortest distance across 1.81 Å (O–Al, the film's atom first); contacts within 1.17 times their covalent radii and 0.7 Å of both atoms' shortest: O–Al 1.4 per nm² at 1.81 Å, Zr–O 2.8 per nm² at 2.57–2.80 Å, Ba–O 5.6 per nm² at 2.66–3.20 Å", "structure": {"cell_A": [[5.71, 0.0, 0.0], [0.0, 12.6, 0.0], [0.0, 0.0, 57.6]], "symbols": "O O Al O O W W O O Al O O O O Al O O W W O O Al O O O O Al O O W W O O Al O O O O Al O O W W O O Al O O O O Al O O W W O O Al O O O O Al O O W W O O Al O O O O Al O O W W O O Al O O O O Al O O W W O O Al O O O O Al O O W W O O Al O O O O Al O O W W O O Al O O O O Al O O W W O O Al O O O O Al O O W W O O Al O O O O Al O O W W O O Al O O O O Al O O W W O O Al O O O Ba Zr O O O Ba Zr O O O Ba Zr O O O Ba Zr O O O Ba Zr O O O Ba Zr O O O Ba Zr O O O Ba Zr O O O Ba Zr O O O Ba Zr O O O Ba Zr O O O Ba Zr O O O Ba Zr O O O Ba Zr O O O Ba Zr O O O Ba Zr O O O Ba Zr O O O Ba Zr O O O Ba Zr O O O Ba Zr O O O Ba Zr O O", "substrate_atoms": 168, "positions_from_the_learned_potential_A": [[2.86, 6.33, 6.73], [5.71, 6.24, 6.98], [5.71, 3.15, 8.3], [4.25, 4.3, 8.1], [1.46, 4.3, 8.1], [4.19, 6.26, 8.12], [1.53, 6.26, 8.12], [4.3, 1.93, 8.1], [1.41, 1.94, 8.1], [2.85, 3.08, 8.46], [5.71, 6.3, 9.47], [2.85, 6.25, 9.6], [5.71, 3.16, 10.08], [2.86, 3.11, 10.25], [2.85, 0.03, 11.4], [1.39, 1.23, 11.49], [4.32, 1.22, 11.49], [1.3, 3.13, 11.56], [4.41, 3.13, 11.56], [4.31, 5.04, 11.5], [1.4, 5.04, 11.5], [2.85, 6.24, 11.61], [2.85, 3.15, 12.84], [5.71, 3.11, 13.03], [2.85, 0.01, 13.33], [2.85, 6.27, 13.52], [2.85, 3.17, 14.71], [1.41, 4.39, 14.81], [4.3, 4.39, 14.81], [1.3, 6.29, 14.82], [4.41, 6.29, 14.82], [1.45, 1.89, 14.82], [4.26, 1.89, 14.82], [5.71, 3.11, 14.92], [2.85, 6.3, 16.12], [5.71, 6.27, 16.31], [2.85, 3.16, 16.61], [5.71, 3.13, 16.8], [5.71, 0.02, 17.99], [4.26, 1.24, 18.09], [1.45, 1.24, 18.09], [4.16, 3.14, 18.09], [1.55, 3.14, 18.09], [1.45, 5.04, 18.1], [4.26, 5.04, 18.1], [5.71, 6.26, 18.2], [5.71, 3.15, 19.39], [2.85, 3.12, 19.58], [5.71, 0.01, 19.88], [5.71, 6.28, 20.07], [5.71, 3.17, 21.26], [4.26, 4.39, 21.36], [1.45, 4.39, 21.36], [4.16, 6.29, 21.37], [1.55, 6.29, 21.37], [4.3, 1.89, 21.37], [1.41, 1.89, 21.37], [2.85, 3.11, 21.47], [2.85, 0.01, 22.67], [2.85, 6.27, 22.86], [5.71, 3.17, 23.16], [2.85, 3.13, 23.35], [2.86, 0.05, 24.56], [1.4, 1.24, 24.67], [4.32, 1.24, 24.67], [1.29, 3.15, 24.64], [4.42, 3.15, 24.64], [4.31, 5.06, 24.67], [1.39, 5.06, 24.67], [2.85, 6.25, 24.76], [2.85, 3.17, 25.9], [0.0, 3.12, 26.15], [2.86, 0.02, 26.51], [2.85, 6.32, 26.65], [2.84, 3.22, 27.66], [1.45, 4.39, 28.03], [4.24, 4.39, 27.98], [1.3, 6.34, 27.97], [4.39, 6.31, 27.97], [1.53, 1.98, 28.12], [4.18, 1.98, 28.03], [5.69, 3.16, 28.32], [0.0, 0.26, 29.11], [5.69, 6.04, 29.35], [0.0, 0.03, 6.73], [2.85, 12.54, 6.98], [2.85, 9.45, 8.3], [1.39, 10.6, 8.1], [4.32, 10.61, 8.1], [1.33, 12.56, 8.12], [4.38, 12.56, 8.12], [1.45, 8.23, 8.1], [4.26, 8.24, 8.1], [5.71, 9.38, 8.46], [2.85, 12.6, 9.47], [5.71, 12.55, 9.6], [2.85, 9.46, 10.08], [0.0, 9.41, 10.25], [5.71, 6.33, 11.4], [4.24, 7.53, 11.49], [1.47, 7.52, 11.49], [4.15, 9.43, 11.56], [1.56, 9.43, 11.56], [1.46, 11.34, 11.5], [4.25, 11.34, 11.5], [5.71, 12.54, 11.61], [5.71, 9.45, 12.84], [2.85, 9.41, 13.03], [5.71, 6.31, 13.33], [5.71, 12.57, 13.52], [5.71, 9.47, 14.71], [4.26, 10.69, 14.81], [1.45, 10.69, 14.81], [4.16, 12.59, 14.82], [1.55, 12.59, 14.82], [4.3, 8.19, 14.82], [1.41, 8.19, 14.82], [2.85, 9.41, 14.92], [5.71, 12.6, 16.12], [2.85, 12.57, 16.31], [5.71, 9.46, 16.61], [2.85, 9.43, 16.8], [2.85, 6.32, 17.99], [1.41, 7.54, 18.09], [4.3, 7.54, 18.09], [1.3, 9.44, 18.09], [4.41, 9.44, 18.09], [4.3, 11.34, 18.1], [1.41, 11.34, 18.1], [2.85, 12.56, 18.2], [2.85, 9.45, 19.39], [5.71, 9.42, 19.58], [2.85, 6.31, 19.88], [2.85, 12.58, 20.07], [2.85, 9.47, 21.26], [1.41, 10.69, 21.36], [4.3, 10.69, 21.36], [1.3, 12.59, 21.37], [4.41, 12.59, 21.37], [1.45, 8.19, 21.37], [4.26, 8.19, 21.37], [5.71, 9.41, 21.47], [5.71, 6.31, 22.67], [5.71, 12.57, 22.86], [2.85, 9.47, 23.16], [5.71, 9.43, 23.35], [5.71, 6.33, 24.55], [4.25, 7.55, 24.66], [1.46, 7.55, 24.66], [4.16, 9.45, 24.63], [1.55, 9.45, 24.63], [1.47, 11.35, 24.67], [4.25, 11.35, 24.68], [0.0, 12.56, 24.77], [0.0, 9.47, 25.95], [2.85, 9.42, 26.12], [5.7, 6.35, 26.48], [0.03, 12.57, 26.66], [5.71, 9.52, 27.75], [4.27, 10.68, 28.07], [1.46, 10.67, 28.11], [4.17, 0.07, 28.0], [1.56, 0.03, 27.99], [4.33, 8.28, 28.11], [1.38, 8.28, 28.09], [2.87, 9.44, 27.89], [2.85, 6.42, 29.23], [2.89, 12.48, 29.51], [0.2, 7.49, 50.87], [1.28, 5.4, 49.84], [4.3, 7.5, 49.82], [3.95, 5.4, 49.96], [2.56, 7.49, 48.44], [5.35, 7.49, 48.15], [4.11, 5.39, 46.78], [1.28, 7.5, 46.83], [1.24, 5.39, 46.83], [5.53, 7.49, 45.31], [2.68, 7.49, 45.31], [1.25, 5.39, 43.8], [4.11, 7.49, 43.8], [4.11, 5.39, 43.8], [2.68, 7.49, 42.3], [5.53, 7.49, 42.3], [4.11, 5.39, 40.79], [1.25, 7.49, 40.79], [1.25, 5.39, 40.79], [5.53, 7.49, 39.28], [2.68, 7.49, 39.28], [1.25, 5.39, 37.78], [4.11, 7.49, 37.78], [4.11, 5.39, 37.78], [2.68, 7.49, 36.27], [5.53, 7.49, 36.27], [4.11, 5.41, 34.75], [1.26, 7.47, 34.75], [1.23, 5.37, 34.8], [5.27, 7.54, 33.54], [2.53, 7.37, 33.15], [1.35, 5.44, 31.54], [4.28, 7.51, 31.8], [4.11, 5.38, 31.78], [0.27, 7.68, 30.97], [0.2, 11.69, 50.87], [1.28, 9.6, 49.84], [4.3, 11.7, 49.82], [3.95, 9.6, 49.96], [2.56, 11.69, 48.44], [5.35, 11.69, 48.15], [4.11, 9.6, 46.78], [1.28, 11.7, 46.83], [1.24, 9.59, 46.83], [5.53, 11.69, 45.31], [2.68, 11.69, 45.31], [1.25, 9.59, 43.8], [4.11, 11.69, 43.8], [4.11, 9.59, 43.8], [2.68, 11.69, 42.3], [5.53, 11.69, 42.3], [4.11, 9.59, 40.79], [1.25, 11.69, 40.79], [1.25, 9.59, 40.79], [5.53, 11.69, 39.28], [2.68, 11.69, 39.28], [1.25, 9.59, 37.78], [4.11, 11.69, 37.78], [4.11, 9.59, 37.78], [2.68, 11.69, 36.27], [5.53, 11.69, 36.27], [4.1, 9.6, 34.84], [1.24, 11.72, 34.74], [1.29, 9.59, 34.78], [5.25, 11.65, 33.53], [2.52, 11.81, 33.15], [1.32, 9.6, 31.96], [4.23, 11.69, 31.76], [3.89, 9.58, 31.7], [0.24, 11.52, 30.99], [0.2, 3.29, 50.87], [1.28, 1.2, 49.84], [4.3, 3.3, 49.82], [3.95, 1.2, 49.96], [2.56, 3.29, 48.44], [5.35, 3.29, 48.15], [4.11, 1.19, 46.78], [1.28, 3.3, 46.83], [1.24, 1.19, 46.83], [5.53, 3.29, 45.31], [2.68, 3.29, 45.31], [1.25, 1.19, 43.8], [4.11, 3.29, 43.8], [4.11, 1.19, 43.8], [2.68, 3.29, 42.3], [5.53, 3.29, 42.3], [4.11, 1.19, 40.79], [1.25, 3.29, 40.79], [1.25, 1.19, 40.79], [5.53, 3.29, 39.28], [2.68, 3.29, 39.28], [1.25, 1.19, 37.78], [4.11, 3.29, 37.78], [4.11, 1.19, 37.78], [2.68, 3.29, 36.27], [5.53, 3.29, 36.27], [4.1, 1.16, 34.74], [1.31, 3.29, 34.75], [1.22, 1.22, 34.81], [5.56, 3.3, 33.23], [2.65, 3.29, 33.1], [1.31, 1.14, 31.47], [4.32, 3.29, 31.77], [4.11, 1.21, 31.79], [5.58, 3.22, 30.14]], "relaxed_positions_A": [[2.86, 6.33, 6.73], [5.71, 6.24, 6.98], [5.71, 3.15, 8.3], [4.25, 4.3, 8.1], [1.46, 4.3, 8.1], [4.19, 6.26, 8.12], [1.53, 6.26, 8.12], [4.3, 1.93, 8.1], [1.41, 1.94, 8.1], [2.85, 3.08, 8.46], [5.71, 6.3, 9.47], [2.85, 6.25, 9.6], [5.71, 3.16, 10.08], [2.86, 3.11, 10.25], [2.85, 0.03, 11.4], [1.39, 1.23, 11.49], [4.32, 1.22, 11.49], [1.3, 3.13, 11.56], [4.41, 3.13, 11.56], [4.31, 5.04, 11.5], [1.4, 5.04, 11.5], [2.85, 6.24, 11.61], [2.85, 3.15, 12.84], [5.71, 3.11, 13.03], [2.85, 0.01, 13.33], [2.85, 6.27, 13.52], [2.85, 3.17, 14.71], [1.41, 4.39, 14.81], [4.3, 4.39, 14.81], [1.3, 6.29, 14.82], [4.41, 6.29, 14.82], [1.45, 1.89, 14.82], [4.26, 1.89, 14.82], [5.71, 3.11, 14.92], [2.85, 6.3, 16.12], [5.71, 6.27, 16.31], [2.85, 3.16, 16.61], [5.71, 3.13, 16.8], [5.71, 0.02, 17.99], [4.26, 1.24, 18.09], [1.45, 1.24, 18.09], [4.16, 3.14, 18.09], [1.55, 3.14, 18.09], [1.45, 5.04, 18.1], [4.26, 5.04, 18.1], [5.71, 6.26, 18.2], [5.71, 3.15, 19.39], [2.85, 3.12, 19.58], [5.71, 0.01, 19.88], [5.71, 6.28, 20.07], [5.71, 3.17, 21.26], [4.26, 4.39, 21.36], [1.45, 4.39, 21.36], [4.16, 6.29, 21.37], [1.55, 6.29, 21.37], [4.3, 1.89, 21.37], [1.41, 1.89, 21.37], [2.85, 3.11, 21.47], [2.85, 0.01, 22.67], [2.85, 6.27, 22.86], [5.71, 3.17, 23.16], [2.85, 3.13, 23.35], [2.86, 0.03, 24.57], [1.41, 1.24, 24.65], [4.3, 1.24, 24.66], [1.28, 3.14, 24.64], [4.42, 3.15, 24.64], [4.3, 5.05, 24.66], [1.4, 5.05, 24.66], [2.85, 6.26, 24.78], [2.85, 3.16, 25.89], [0.01, 3.12, 26.15], [2.86, 0.01, 26.5], [2.85, 6.3, 26.66], [2.84, 3.25, 27.65], [1.47, 4.4, 28.04], [4.23, 4.4, 27.97], [1.31, 6.37, 27.99], [4.4, 6.34, 28.0], [1.53, 2.0, 28.1], [4.18, 1.99, 28.02], [5.69, 3.2, 28.37], [0.02, 0.32, 29.11], [5.71, 5.87, 29.31], [0.0, 0.03, 6.73], [2.85, 12.54, 6.98], [2.85, 9.45, 8.3], [1.39, 10.6, 8.1], [4.32, 10.61, 8.1], [1.33, 12.56, 8.12], [4.38, 12.56, 8.12], [1.45, 8.23, 8.1], [4.26, 8.24, 8.1], [5.71, 9.38, 8.46], [2.85, 12.6, 9.47], [5.71, 12.55, 9.6], [2.85, 9.46, 10.08], [0.0, 9.41, 10.25], [5.71, 6.33, 11.4], [4.24, 7.53, 11.49], [1.47, 7.52, 11.49], [4.15, 9.43, 11.56], [1.56, 9.43, 11.56], [1.46, 11.34, 11.5], [4.25, 11.34, 11.5], [5.71, 12.54, 11.61], [5.71, 9.45, 12.84], [2.85, 9.41, 13.03], [5.71, 6.31, 13.33], [5.71, 12.57, 13.52], [5.71, 9.47, 14.71], [4.26, 10.69, 14.81], [1.45, 10.69, 14.81], [4.16, 12.59, 14.82], [1.55, 12.59, 14.82], [4.3, 8.19, 14.82], [1.41, 8.19, 14.82], [2.85, 9.41, 14.92], [5.71, 12.6, 16.12], [2.85, 12.57, 16.31], [5.71, 9.46, 16.61], [2.85, 9.43, 16.8], [2.85, 6.32, 17.99], [1.41, 7.54, 18.09], [4.3, 7.54, 18.09], [1.3, 9.44, 18.09], [4.41, 9.44, 18.09], [4.3, 11.34, 18.1], [1.41, 11.34, 18.1], [2.85, 12.56, 18.2], [2.85, 9.45, 19.39], [5.71, 9.42, 19.58], [2.85, 6.31, 19.88], [2.85, 12.58, 20.07], [2.85, 9.47, 21.26], [1.41, 10.69, 21.36], [4.3, 10.69, 21.36], [1.3, 12.59, 21.37], [4.41, 12.59, 21.37], [1.45, 8.19, 21.37], [4.26, 8.19, 21.37], [5.71, 9.41, 21.47], [5.71, 6.31, 22.67], [5.71, 12.57, 22.86], [2.85, 9.47, 23.16], [5.71, 9.43, 23.35], [5.71, 6.31, 24.57], [4.26, 7.55, 24.66], [1.44, 7.55, 24.66], [4.16, 9.44, 24.63], [1.55, 9.45, 24.63], [1.45, 11.34, 24.66], [4.26, 11.34, 24.66], [0.0, 12.57, 24.77], [0.0, 9.47, 25.93], [2.85, 9.43, 26.11], [5.72, 6.33, 26.5], [0.02, 12.57, 26.65], [5.71, 9.55, 27.75], [4.28, 10.7, 28.03], [1.44, 10.69, 28.05], [4.18, 0.09, 27.99], [1.55, 0.07, 27.99], [4.32, 8.3, 28.07], [1.39, 8.31, 28.1], [2.87, 9.48, 27.9], [2.87, 6.51, 29.26], [2.88, 12.38, 29.47], [-0.01, 7.36, 50.79], [1.07, 5.26, 49.76], [4.09, 7.36, 49.74], [3.74, 5.26, 49.88], [2.35, 7.36, 48.36], [5.13, 7.35, 48.07], [3.9, 5.26, 46.7], [1.07, 7.36, 46.75], [1.03, 5.26, 46.75], [5.32, 7.36, 45.23], [2.47, 7.36, 45.23], [1.04, 5.26, 43.72], [3.89, 7.36, 43.72], [3.89, 5.26, 43.72], [2.47, 7.36, 42.22], [5.32, 7.36, 42.22], [3.89, 5.26, 40.71], [1.04, 7.36, 40.71], [1.04, 5.26, 40.71], [5.32, 7.36, 39.2], [2.47, 7.36, 39.2], [1.04, 5.26, 37.7], [3.89, 7.36, 37.7], [3.89, 5.26, 37.7], [2.47, 7.36, 36.19], [5.32, 7.36, 36.19], [3.89, 5.29, 34.69], [1.04, 7.35, 34.68], [1.01, 5.24, 34.67], [5.08, 7.42, 33.4], [2.35, 7.29, 33.1], [1.11, 5.3, 31.65], [4.01, 7.37, 31.67], [3.87, 5.23, 31.68], [0.01, 7.54, 30.85], [-0.01, 11.56, 50.79], [1.07, 9.46, 49.76], [4.09, 11.56, 49.74], [3.74, 9.46, 49.88], [2.35, 11.56, 48.36], [5.13, 11.55, 48.07], [3.9, 9.46, 46.7], [1.07, 11.56, 46.75], [1.03, 9.46, 46.75], [5.32, 11.56, 45.23], [2.47, 11.56, 45.23], [1.04, 9.46, 43.72], [3.89, 11.56, 43.72], [3.89, 9.46, 43.72], [2.47, 11.56, 42.22], [5.32, 11.56, 42.22], [3.89, 9.46, 40.71], [1.04, 11.56, 40.71], [1.04, 9.46, 40.71], [5.32, 11.56, 39.2], [2.47, 11.56, 39.2], [1.04, 9.46, 37.7], [3.89, 11.56, 37.7], [3.89, 9.46, 37.7], [2.47, 11.56, 36.19], [5.32, 11.56, 36.19], [3.88, 9.47, 34.76], [1.03, 11.57, 34.67], [1.06, 9.46, 34.72], [5.09, 11.5, 33.39], [2.36, 11.62, 33.1], [1.05, 9.46, 31.91], [4.0, 11.54, 31.63], [3.6, 9.45, 31.47], [-0.01, 11.36, 30.83], [-0.01, 3.16, 50.79], [1.07, 1.06, 49.76], [4.09, 3.16, 49.74], [3.74, 1.06, 49.88], [2.35, 3.16, 48.36], [5.13, 3.15, 48.07], [3.9, 1.06, 46.7], [1.07, 3.16, 46.75], [1.03, 1.06, 46.75], [5.32, 3.16, 45.23], [2.47, 3.16, 45.23], [1.04, 1.05, 43.72], [3.89, 3.16, 43.72], [3.89, 1.05, 43.72], [2.47, 3.16, 42.22], [5.32, 3.16, 42.22], [3.89, 1.05, 40.71], [1.04, 3.16, 40.71], [1.04, 1.05, 40.71], [5.32, 3.16, 39.2], [2.47, 3.16, 39.2], [1.04, 1.05, 37.7], [3.89, 3.16, 37.7], [3.89, 1.05, 37.7], [2.47, 3.16, 36.19], [5.32, 3.16, 36.19], [3.89, 1.0, 34.67], [1.09, 3.15, 34.69], [1.02, 1.07, 34.68], [5.33, 3.16, 33.18], [2.44, 3.15, 33.03], [1.08, 0.99, 31.57], [4.1, 3.16, 31.71], [3.89, 1.09, 31.69], [5.53, 3.15, 30.17]], "largest_force_eV_per_A": 0.056}, "notes_on_the_results": {"warnings": ["Alone, the slab of AlWO₄ has states deep in its gap, as a face that isn't fully reconstructed does. Its bare levels, the dipole and the work may therefore be far from a real surface's, and so may the line-up where the crystals hardly bond.", "BaZrO₃'s bare levels, and so the dipole, are those of its partly filled plane, and may be far from a real surface's. So may the line-up, where the crystals hardly bond.", "The joined cell has next to no gap in r²SCAN, so the offsets depend on how the states there are filled."]}, "run_times": ["structure search with the learned potential PET-MAD and D3 (273 atoms): 860 s on 16 vCPUs (AMD EPYC).", "r²SCAN+rVV10 potentials and edges of a bulk crystal in our DFT code, 2 runs (5 to 12 atoms): 5 to 7 s each on 16 vCPUs (AMD EPYC, Intel Xeon).", "HSE06 band edges of a bulk crystal in our DFT code, 2 runs (5 to 12 atoms): 5 to 13 s each on 16 vCPUs (AMD EPYC).", "r²SCAN+rVV10 relaxation of a slab in our DFT code, 3 runs (105 to 273 atoms): 94 to 3,703 s each on 16 vCPUs (AMD EPYC, Intel Xeon).", "r²SCAN+rVV10 single point of a slab in our DFT code, 3 runs (105 to 273 atoms): 66 to 401 s each on 16 vCPUs (Intel Xeon)."]}